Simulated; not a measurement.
{"series": "Adsorption of the compounds MF6 on hydroxylated rutile SnO₂(110), with 4.7 terminal OH and 4.7 bridging OH per nm²", "what_changes": "the central atom M", "about": "These values are gathered from the members' own records, and the series may have further members that aren't given here. A pair of members is compared in the methods that have both. The methods disagree on it if two put it in opposite orders, each by more than any stated margin, and it's otherwise too close to tell if one is within that margin. Signs are counted likewise. A percentage is null where the mean size is within the margin. Agreement between methods doesn't show that they're right.", "quantities": [{"quantity": "adsorption energy, in eV", "methods_and_checks": ["Plane-wave PAW DFT, with one adsorbate in a periodic slab's cell. A learned potential proposed the poses, r²SCAN+rVV10 relaxed the best, and the other functionals took its lowest structure, which they relaxed again on metals and left as it was elsewhere, so another form may be lower in them. Each value is for the lowest structure found in which the adsorbate stays whole, counted from the clean slab and the free adsorbate, and is negative for binding. A member that reacted in every start, or in effect in its lowest structure, is missing. Reactions weren't searched for and no barrier was calculated, so a member with no remark on a lower product may be only metastable too. Members can also differ in their cell, as each one's coverage shows, and unlike surfaces in their slab's thickness and in how fully they're ended."], "members": [{"member": "SF6", "note": "0.8 per nm²; no bond to the surface; its class is unchecked against measurements", "r²SCAN+rVV10": -0.31, "rev-vdW-DF2": -0.21, "RPBE-D3": -0.21, "HSE06-D3": -0.27, "ωB97M-V": -0.29}, {"member": "MoF6", "note": "0.8 per nm²; Mo bonded to the surface's O at 1.78 Å, hydrogen-bonded, with 1 O–H bond of the slab opened; its class is unchecked against measurements", "r²SCAN+rVV10": -1.28, "rev-vdW-DF2": -0.85, "RPBE-D3": -0.49, "HSE06-D3": -1.28, "ωB97M-V": -1.29}, {"member": "WF6", "note": "0.8 per nm²; W bonded to the surface's O at 1.80 Å, hydrogen-bonded, with 1 O–H bond of the slab opened; its class is unchecked against measurements", "r²SCAN+rVV10": -1.25, "rev-vdW-DF2": -0.83, "RPBE-D3": -0.52, "HSE06-D3": -1.29, "ωB97M-V": -1.29}], "agreement": {"margin": 0.05, "all methods": {"on_each_member's_sign": {"agree": 3, "disagree": 0}, "on_each_pair's_order": {"agree": 2, "disagree": 0, "too_close_to_tell": 1}}, "rev-vdW-DF2 against r²SCAN+rVV10": {"on_each_member's_sign": {"agree": 3, "disagree": 0}, "on_each_pair's_order": {"agree": 2, "disagree": 0, "too_close_to_tell": 1}, "mean_difference": 0.317, "mean_absolute_difference_as_percent_of_the_mean_size": 33.5, "mean_absolute_difference_in_changes_between_members_as_percent_of_their_mean_size": 34.0}, "RPBE-D3 against r²SCAN+rVV10": {"on_each_member's_sign": {"agree": 3, "disagree": 0}, "on_each_pair's_order": {"agree": 2, "disagree": 0, "too_close_to_tell": 1}, "mean_difference": 0.54, "mean_absolute_difference_as_percent_of_the_mean_size": 57.0, "mean_absolute_difference_in_changes_between_members_as_percent_of_their_mean_size": 71.1}, "HSE06-D3 against r²SCAN+rVV10": {"on_each_member's_sign": {"agree": 3, "disagree": 0}, "on_each_pair's_order": {"agree": 2, "disagree": 0, "too_close_to_tell": 1}, "mean_difference": 0.0, "mean_absolute_difference_as_percent_of_the_mean_size": 2.8, "mean_absolute_difference_in_changes_between_members_as_percent_of_their_mean_size": 8.2}, "ωB97M-V against r²SCAN+rVV10": {"on_each_member's_sign": {"agree": 3, "disagree": 0}, "on_each_pair's_order": {"agree": 2, "disagree": 0, "too_close_to_tell": 1}, "mean_difference": -0.01, "mean_absolute_difference_as_percent_of_the_mean_size": 2.5, "mean_absolute_difference_in_changes_between_members_as_percent_of_their_mean_size": 6.2}}}]}